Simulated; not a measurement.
{"formula": "CaAu2In2", "space_group": "Pnma", "property": "Bader charges", "method": {"name": "r²SCAN, with Bader's analysis of the density", "program": "our DFT code", "known_error": "In our tests on over 100 crystals, our DFT code's and VASP's mean charges of an element differed by 0.01 e in the median, and by about 0.3 e at most, in perchlorates, where our DFT code's match a calculation with all the electrons."}, "notes": ["Sites are numbered by element in the order of the structure's list, and are given only where an element's atoms differ by 0.05 e or more.", "A Bader charge is not an oxidation state: in a salt it's usually smaller, and in an alloy it also counts how the atoms share the space.", "Our own script averages the atoms' charges, and gives any maximum of the density on a bond between two like atoms of a non-metal or metalloid to those atoms.", "Electrons between the atoms, as in an electride, count as an atom's unless the density has a maximum there.", "The values leave out spin–orbit coupling."], "structure": {"cell": {"a": 8.396, "b": 4.575, "c": 12.261}, "sites": [["Ca", "4c", 0.1996, 0.25, 0.1676], ["Au", "4c", 0.0088, 0.25, 0.6705], ["Au", "4c", 0.4031, 0.25, 0.4881], ["In", "4c", 0.088, 0.25, 0.4417], ["In", "4c", 0.1648, 0.25, 0.8618]], "relaxed_in": "r²SCAN", "starting_structure": "a guess, made by putting other elements into another crystal's structure, and relaxing or resizing it with learned potentials"}, "values": {"mean_charges_e": {"Ca": 1.48, "Au": -1.12, "In": 0.39}, "charges_of_unlike_sites_e": {"Au1": -1.27, "Au2": -0.98, "In1": 0.35, "In2": 0.42}, "mean_basin_volumes_Å3": {"Ca": 15.3, "Au": 29.3, "In": 22.0}}, "ground_state": {"method": "r²SCAN", "program": "our DFT code", "energy_above_hull_meV_per_atom": 10, "magnetic_order": "none"}, "run_times": {"this_property": ["Our DFT code, r²SCAN single point with Bader charges (20 atoms, 192 k-points): 23 s on 16 vCPUs (AMD EPYC)."]}}